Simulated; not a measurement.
{"series": "Thermal ALD from Ni(iPr-dad)2 and Al(CH3CH(CH2)CH3)3", "what_changes": "the film or its face", "about": "These values are gathered from the members' own records, and the series may have further members that aren't given here. A pair of members is compared in the methods that have both. The methods disagree on it if two put it in opposite orders, each by more than any stated margin, and it's otherwise too close to tell if one is within that margin. Signs are counted likewise. A percentage is null where the mean size is within the margin. Agreement between methods doesn't show that they're right.", "quantities": [{"quantity": "the lowest temperature at which one dose of the precursor by itself leaves a C atom a nm² in broken ligands, in K", "methods_and_checks": ["Our own mean-field simulations of thermal ALD on one face of the film, every 25 °C from 50 to 650 °C, with rate constants from plane-wave DFT: rev-vdW-DF2's structures and vibrations, and each functional's single points. Doses are 10 Pa of the precursor for 2 s and 100 Pa of each co-reactant for 10 s. optB88-vdW is close kin to rev-vdW-DF2, and RPBE has no dispersion, which can give a molecule a false barrier to landing. The model has only the film's own surface and buries free carbon only where a quantity says so, so it can miss the decomposition that ends a real window. It assumes that by-products never return, so that an uphill cycle can run, that a dose of Si or B limits itself, and that just one layer of a compound film can react in a cycle, and mixes freely. It also assumes that H and a co-reactant's own species don't crowd the precursor's, though in DFT's layers they do. Many windows rest on that, so a note gives rev-vdW-DF2's value with shared crowding where it differs. Each cycle has its own list of steps, whose choice can change a carbon-bearing precursor's growth hundreds of times, and decide whether there is any. A full layer can jam, since a step's products need their whole size in it, which can give a false lack of growth. Growth can be very sensitive to those sizes: making one residue 7% smaller cut one cycle's a hundredfold, and giving fragments that differ only in H their own sizes, in place of one, moved some onsets by over 200 K, in several functionals alike. Growth counts as the film's where it's near its composition, the precursor doesn't go on depositing with its residues, and no one foreign solid stays favoured, with over one atom a nm² of its foreign elements on the face, through all the doses (in unlimited growth, the precursor's) of the last cycle, or of most of the last ones where they swing. One usually is after some dose, so a real film may be impure. Growth doesn't count as self-limited where a longer dose of the precursor, or of a co-reactant with Al or Zn, was found to raise the deposit steeply, to several layers. All four functionals put every checked deposition from a halide, a carbonyl or RuO4 too far uphill, by about half of its enthalpy's mean size, so a lack of growth, or etching, may be false even where they agree. This model missed our pass mark against published processes (70% of each outcome right, and temperatures within 50 K, better than guessing their median and 75% in order). So did an earlier version, whose cases guided its changes. It ran at its own doses, on flat faces, and is fitted to no case, but wasn't built blind to any. Growth counted, self-limited or not, at any temperature that the paper tried, unless one foreign solid stayed favoured. The figures are rev-vdW-DF2's. Its new cases are too few for a pass. Of 6 processes that grew the metal, it grew it in 3, but all of those are just old cases with one more dose. In 6 that grew an oxide or a nitride, it grew no metal, but nothing else either. For 7 precursors, its temperatures of decomposition were a mean 219 K from the published ones (42% of the absolute temperature; +162 K with its sign), or 120 K (23%; +40 K) if their carbon can become graphite, against 85 K for guessing their median. Many of the published ones are only upper bounds, and one is disputed. On the old cases, which are no test of the changes, it grew the metal in 19 of the 24 that did (RPBE in 4, and rev-vdW-DF2 in 2 if every adsorbate crowds every other), and wrongly in 3 of the 11 that didn't. It was off by 78 K (16%; +58 K) in 18 lowest reported temperatures of growth, against 47 K for guessing, and by 267 K (50%; +255 K) in 8 of decomposition, or 126 K (24%; +37 K) with graphite, against 86 K. Temperatures outside 50 to 650 °C count as those ends, and without graphite 9 of the 15 precursors didn't decompose below 650 °C. Most of the processes that grew the metal burn the ligands of Ru, Rh or Ir, and none confirms the model's growth from a chloride, or of a silicide or an aluminide. The model also missed our pass mark on published processes for Co, Cu, Ni, Pt, W and four nitrides, with no silicide or aluminide among them. They were listed beforehand, but the model was then changed after runs on closely related cycles, and a few weren't calculated. In rev-vdW-DF2 it grew the metal in 13 of 15 that did (7 if every adsorbate crowds every other, and 4 in RPBE), though two of those were only a Cu precursor's own decomposition. The count stayed at 13 until more of nitrogen's steps were added, which made it 14, but that came after these results had been seen, so the gain is no test. It grew the metal in just 2 of 12 more that had been set aside as poorer tests. It grew a conducting nitride in 2 of 10 that did, and only from 450 °C. Of 28 that gave an oxide, another nitride or nothing, it wrongly grew the conductor in 11 (4 with that crowding), and nothing in 14. With O₂ or O₃ as the only co-reactant, all 12 processes of Co, Cu, Ni and W really gave oxides, but it gave the metal in 7. It was off by a mean 122 K (23% of the absolute temperature; +89 K with its sign) in 11 lowest reported temperatures of growth, most of all on the nitrides, against 79 K for guessing their median. In 11 temperatures of decomposition, many only bounds and none on Cu or Ni, it was off by 264 K (51%; +264 K), or 135 K (26%; +84 K) with graphite, against 66 K. Those figures count as 650 °C the 2 that didn't grow below that, and the 7 that didn't decompose (1 with graphite)."], "members": [{"member": "NiAl(100)", "note": "None up to 923 K in RPBE. Perhaps lower in rev-vdW-DF2, r²SCAN+rVV10 and optB88-vdW. The precursor's carbon has no sink in the model's main runs, so any that stays shuts the face, and limits the growth by assumption. A lack of deposition by the precursor alone, or a window's upper end, is therefore no sign that it's stable. In the other limit, if its carbon can also become graphite with no barrier, which may be too easy, the precursor alone still stops up to 650 °C in rev-vdW-DF2. Other residues, or fragments that don't reach bare C, can still shut the face, so that is no sign of stability either.", "rev-vdW-DF2": 323.0, "r²SCAN+rVV10": 323.0, "optB88-vdW": 323.0}, {"member": "NiAl(110)", "note": "None up to 923 K in RPBE. Perhaps lower in rev-vdW-DF2, r²SCAN+rVV10 and optB88-vdW. The precursor's carbon has no sink in the model's main runs, so any that stays shuts the face, and limits the growth by assumption. A lack of deposition by the precursor alone, or a window's upper end, is therefore no sign that it's stable. In the other limit, if its carbon can also become graphite with no barrier, which may be too easy, the precursor alone first goes on depositing at 500 °C in rev-vdW-DF2. Only bare C atoms and chains become graphite, so any other fragments can jam the face, and delay that by over 100 K.", "rev-vdW-DF2": 323.0, "r²SCAN+rVV10": 323.0, "optB88-vdW": 323.0}, {"member": "Ni₂Al₃(10-11)", "note": "None up to 923 K in RPBE. Perhaps lower in optB88-vdW. As the precursor lands, a ligand already lets go of much of its hold on the metal, so its binding includes that, and its first barriers aren't those of the whole molecule. Whether a search finds such a form is partly chance, and can make similar precursors' binding differ by over 2 eV. The precursor's carbon has no sink in the model's main runs, so any that stays shuts the face, and limits the growth by assumption. A lack of deposition by the precursor alone, or a window's upper end, is therefore no sign that it's stable. In the other limit, if its carbon can also become graphite with no barrier, which may be too easy, the precursor alone still stops up to 650 °C in rev-vdW-DF2. Other residues, or fragments that don't reach bare C, can still shut the face, so that is no sign of stability either.", "rev-vdW-DF2": 348.0, "r²SCAN+rVV10": 348.0, "optB88-vdW": 323.0}], "agreement": {"margin": 25.0, "all methods": {"on_each_member's_sign": {"agree": 3, "disagree": 0}, "on_each_pair's_order": {"agree": 0, "disagree": 0, "too_close_to_tell": 3}}, "r²SCAN+rVV10 against rev-vdW-DF2": {"on_each_member's_sign": {"agree": 3, "disagree": 0}, "on_each_pair's_order": {"agree": 0, "disagree": 0, "too_close_to_tell": 3}, "mean_difference": 0.0, "mean_absolute_difference_as_percent_of_the_mean_size": 0.0, "mean_absolute_difference_in_changes_between_members_as_percent_of_their_mean_size": null}, "optB88-vdW against rev-vdW-DF2": {"on_each_member's_sign": {"agree": 3, "disagree": 0}, "on_each_pair's_order": {"agree": 0, "disagree": 0, "too_close_to_tell": 3}, "mean_difference": -8.33, "mean_absolute_difference_as_percent_of_the_mean_size": 2.5, "mean_absolute_difference_in_changes_between_members_as_percent_of_their_mean_size": null}}}, {"quantity": "the width of the film's window of self-limited growth up to 400 °C, in K (25 for each temperature in it)", "methods_and_checks": ["Our own mean-field simulations of thermal ALD on one face of the film, every 25 °C from 50 to 650 °C, with rate constants from plane-wave DFT: rev-vdW-DF2's structures and vibrations, and each functional's single points. Doses are 10 Pa of the precursor for 2 s and 100 Pa of each co-reactant for 10 s. optB88-vdW is close kin to rev-vdW-DF2, and RPBE has no dispersion, which can give a molecule a false barrier to landing. The model has only the film's own surface and buries free carbon only where a quantity says so, so it can miss the decomposition that ends a real window. It assumes that by-products never return, so that an uphill cycle can run, that a dose of Si or B limits itself, and that just one layer of a compound film can react in a cycle, and mixes freely. It also assumes that H and a co-reactant's own species don't crowd the precursor's, though in DFT's layers they do. Many windows rest on that, so a note gives rev-vdW-DF2's value with shared crowding where it differs. Each cycle has its own list of steps, whose choice can change a carbon-bearing precursor's growth hundreds of times, and decide whether there is any. A full layer can jam, since a step's products need their whole size in it, which can give a false lack of growth. Growth can be very sensitive to those sizes: making one residue 7% smaller cut one cycle's a hundredfold, and giving fragments that differ only in H their own sizes, in place of one, moved some onsets by over 200 K, in several functionals alike. Growth counts as the film's where it's near its composition, the precursor doesn't go on depositing with its residues, and no one foreign solid stays favoured, with over one atom a nm² of its foreign elements on the face, through all the doses (in unlimited growth, the precursor's) of the last cycle, or of most of the last ones where they swing. One usually is after some dose, so a real film may be impure. Growth doesn't count as self-limited where a longer dose of the precursor, or of a co-reactant with Al or Zn, was found to raise the deposit steeply, to several layers. All four functionals put every checked deposition from a halide, a carbonyl or RuO4 too far uphill, by about half of its enthalpy's mean size, so a lack of growth, or etching, may be false even where they agree. This model missed our pass mark against published processes (70% of each outcome right, and temperatures within 50 K, better than guessing their median and 75% in order). So did an earlier version, whose cases guided its changes. It ran at its own doses, on flat faces, and is fitted to no case, but wasn't built blind to any. Growth counted, self-limited or not, at any temperature that the paper tried, unless one foreign solid stayed favoured. The figures are rev-vdW-DF2's. Its new cases are too few for a pass. Of 6 processes that grew the metal, it grew it in 3, but all of those are just old cases with one more dose. In 6 that grew an oxide or a nitride, it grew no metal, but nothing else either. For 7 precursors, its temperatures of decomposition were a mean 219 K from the published ones (42% of the absolute temperature; +162 K with its sign), or 120 K (23%; +40 K) if their carbon can become graphite, against 85 K for guessing their median. Many of the published ones are only upper bounds, and one is disputed. On the old cases, which are no test of the changes, it grew the metal in 19 of the 24 that did (RPBE in 4, and rev-vdW-DF2 in 2 if every adsorbate crowds every other), and wrongly in 3 of the 11 that didn't. It was off by 78 K (16%; +58 K) in 18 lowest reported temperatures of growth, against 47 K for guessing, and by 267 K (50%; +255 K) in 8 of decomposition, or 126 K (24%; +37 K) with graphite, against 86 K. Temperatures outside 50 to 650 °C count as those ends, and without graphite 9 of the 15 precursors didn't decompose below 650 °C. Most of the processes that grew the metal burn the ligands of Ru, Rh or Ir, and none confirms the model's growth from a chloride, or of a silicide or an aluminide. The model also missed our pass mark on published processes for Co, Cu, Ni, Pt, W and four nitrides, with no silicide or aluminide among them. They were listed beforehand, but the model was then changed after runs on closely related cycles, and a few weren't calculated. In rev-vdW-DF2 it grew the metal in 13 of 15 that did (7 if every adsorbate crowds every other, and 4 in RPBE), though two of those were only a Cu precursor's own decomposition. The count stayed at 13 until more of nitrogen's steps were added, which made it 14, but that came after these results had been seen, so the gain is no test. It grew the metal in just 2 of 12 more that had been set aside as poorer tests. It grew a conducting nitride in 2 of 10 that did, and only from 450 °C. Of 28 that gave an oxide, another nitride or nothing, it wrongly grew the conductor in 11 (4 with that crowding), and nothing in 14. With O₂ or O₃ as the only co-reactant, all 12 processes of Co, Cu, Ni and W really gave oxides, but it gave the metal in 7. It was off by a mean 122 K (23% of the absolute temperature; +89 K with its sign) in 11 lowest reported temperatures of growth, most of all on the nitrides, against 79 K for guessing their median. In 11 temperatures of decomposition, many only bounds and none on Cu or Ni, it was off by 264 K (51%; +264 K), or 135 K (26%; +84 K) with graphite, against 66 K. Those figures count as 650 °C the 2 that didn't grow below that, and the 7 that didn't decompose (1 with graphite)."], "members": [{"member": "NiAl(100)", "note": "The precursor's carbon has no sink in the model's main runs, so any that stays shuts the face, and limits the growth by assumption. A lack of deposition by the precursor alone, or a window's upper end, is therefore no sign that it's stable. In the other limit, if its carbon can also become graphite with no barrier, which may be too easy, the precursor alone still stops up to 650 °C in rev-vdW-DF2. Other residues, or fragments that don't reach bare C, can still shut the face, so that is no sign of stability either.", "rev-vdW-DF2": 0.0, "r²SCAN+rVV10": 0.0, "optB88-vdW": 0.0, "RPBE": 0.0}, {"member": "NiAl(110)", "note": "The precursor's carbon has no sink in the model's main runs, so any that stays shuts the face, and limits the growth by assumption. A lack of deposition by the precursor alone, or a window's upper end, is therefore no sign that it's stable. In the other limit, if its carbon can also become graphite with no barrier, which may be too easy, the precursor alone first goes on depositing at 500 °C in rev-vdW-DF2. Only bare C atoms and chains become graphite, so any other fragments can jam the face, and delay that by over 100 K.", "rev-vdW-DF2": 0.0, "r²SCAN+rVV10": 0.0, "optB88-vdW": 0.0, "RPBE": 0.0}, {"member": "Ni₂Al₃(10-11)", "note": "As the precursor lands, a ligand already lets go of much of its hold on the metal, so its binding includes that, and its first barriers aren't those of the whole molecule. Whether a search finds such a form is partly chance, and can make similar precursors' binding differ by over 2 eV. The precursor's carbon has no sink in the model's main runs, so any that stays shuts the face, and limits the growth by assumption. A lack of deposition by the precursor alone, or a window's upper end, is therefore no sign that it's stable. In the other limit, if its carbon can also become graphite with no barrier, which may be too easy, the precursor alone still stops up to 650 °C in rev-vdW-DF2. Other residues, or fragments that don't reach bare C, can still shut the face, so that is no sign of stability either.", "rev-vdW-DF2": 0.0, "r²SCAN+rVV10": 0.0, "optB88-vdW": 0.0, "RPBE": 0.0}], "agreement": {"margin": 25.0, "all methods but RPBE": {"on_each_member's_sign": {"agree": 0, "disagree": 0, "too_close_to_tell": 3}, "on_each_pair's_order": {"agree": 0, "disagree": 0, "too_close_to_tell": 3}}, "all methods": {"on_each_member's_sign": {"agree": 0, "disagree": 0, "too_close_to_tell": 3}, "on_each_pair's_order": {"agree": 0, "disagree": 0, "too_close_to_tell": 3}}, "r²SCAN+rVV10 against rev-vdW-DF2": {"on_each_member's_sign": {"agree": 0, "disagree": 0, "too_close_to_tell": 3}, "on_each_pair's_order": {"agree": 0, "disagree": 0, "too_close_to_tell": 3}, "mean_difference": 0.0, "mean_absolute_difference_as_percent_of_the_mean_size": null, "mean_absolute_difference_in_changes_between_members_as_percent_of_their_mean_size": null}, "optB88-vdW against rev-vdW-DF2": {"on_each_member's_sign": {"agree": 0, "disagree": 0, "too_close_to_tell": 3}, "on_each_pair's_order": {"agree": 0, "disagree": 0, "too_close_to_tell": 3}, "mean_difference": 0.0, "mean_absolute_difference_as_percent_of_the_mean_size": null, "mean_absolute_difference_in_changes_between_members_as_percent_of_their_mean_size": null}, "RPBE against rev-vdW-DF2": {"on_each_member's_sign": {"agree": 0, "disagree": 0, "too_close_to_tell": 3}, "on_each_pair's_order": {"agree": 0, "disagree": 0, "too_close_to_tell": 3}, "mean_difference": 0.0, "mean_absolute_difference_as_percent_of_the_mean_size": null, "mean_absolute_difference_in_changes_between_members_as_percent_of_their_mean_size": null}}}]}